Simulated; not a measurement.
{"property": "local vibrational modes of a defect", "host": "4H-SiC", "formula": "SiC", "defect": "an interstitial N paired with an interstitial N", "symbol": "N_i–N_i", "charge": "0", "space_group_of_the_host": "P6_3mc", "series": ["Local modes of an interstitial N paired with another defect, in 4H-SiC", "Local modes of N_i–N_i in 4H-SiC, by charge", "Local modes of N_i–N_i(0) across hosts"], "method": "Every value is calculated by DFT, and not measured, in the plane-wave PAW program VASP 6.6.1, and is in the meta-GGA r²SCAN unless it's under another method's name. The cell has 96 sites, on the lattice of r²SCAN in our DFT code, with one mean-value k-point, a cutoff of 500 eV and the PAW files C_GW_new, N_GW_new and Si. Each run began with a rough one in PBEsol. The form and spin that it starts from were the lowest at this charge in HSE06, in a search of many sites, shapes and spins in our DFT code, on an earlier build, in which this charge is stable for some Fermi levels. That leaves out states whose carrier spreads into the host's bands. Such a search misses a lower form in about 4% of cases. r²SCAN relaxed that start, and moved each light atom (N#1 and N#2) by ±0.02 Å along three axes. The other force constants began as the perfect supercell's in r²SCAN, with guessed springs for new bonds. Those that a local mode needs were then calculated, by further moves along it, until at least 95% of it lay along calculated moves. That analysis is by our own code. To compare methods, the screened hybrid HSE06 and the GGAs PBEsol and RPBE were each set to relax the defect in that cell, and to move it there along the highest of those modes, up to three (only the highest of a degenerate set), allowing for a small change in their shape. As a check, r²SCAN did the same in a larger cell, of 160 sites. All keep that one lattice. Each method's own would change its values. There is no dispersion term, spin–orbit coupling, temperature or zero-point expansion of the lattice.", "lab_check": "For modes of heavier atoms, r²SCAN passed a check against 45 measured lines in semiconductors, with none in an oxide. It found no mode for one. Its harmonic values of the rest were 2.0% off on average and 9% at worst, and its changes between defects in one host were 8% off, with the right sign in 269 of the 270 that were over 3%. HSE06 was about 2% off, and PBEsol and RPBE 3 to 4% too low. Over both H and heavier atoms, 45 isotope shifts were 4.6% off. Most of the measured lines were read in abstracts, reviews and tables, and no mode in a gap of the host's bands was among them.", "known_error": "In 95 defects in oxides, nitrides and other crystals with wide gaps, a cell of about twice this size changed local modes by 0.5% on average and 2.6% at most, but for one that relaxed otherwise. A 2×2×2 k-mesh changed those of about 120 defects by 0.2% on average and 3% at most. Harder PAW files at 950 eV changed 115 defects' modes by 0.5% on average and 7% at most. Moving every atom changed three defects' by at most 0.2%. A mode near a band's edge can count as local in one cell and not in another, and one can be missed if it's weakly localised, above all in a gap, or if it lies mostly on a displaced neighbour. Under 1,000 cm⁻¹ HSE06's values, which come from its forces, are now and then rough. ", "definitions": "A local mode here lies outside the perfect crystal's phonon bands (over 1% above their top, or in a gap and 2.5% clear of them), and has at least 30% of its kinetic energy on the light atoms and their neighbours. The defect's other atoms may have modes of their own, which are given apart, and only where they were calculated and lie over 2% above the bands. The point group is that of the atoms within about 3 Å of the defect, to 0.05 Å. Modes that it makes degenerate are given as one, at their mean, since the cell's shape and its k-points can split them, and can lower the point group too. Wavenumbers are harmonic unless they're called anharmonic, and are for each element's commonest isotope. Whether a mode shows in infrared absorption or Raman scattering isn't calculated. A light atom's force constants and own wavenumbers are with every other atom held, along its three principal axes, and aren't lines of a spectrum. Its quartiles are those of the wavenumbers among which its kinetic energy along that axis is shared once all atoms move. Inside the host's bands these are rough, since they rest mostly on the perfect crystal's force constants, and are no sharp lines. A small v is a vacancy.", "structure_in_r²SCAN": {"shape": "One N lies 0.82 Å from a 4-fold site of C, with 1 C at 1.43 Å and 2 Si at 1.65 to 1.70 Å. One N lies between the sites, with 2 C at 1.46 to 1.53 Å and 1 Si at 1.66 Å. Those two atoms are 2.17 Å apart. Of the host's other atoms, these have drawn apart: Si–C from 1.89 to 2.84 Å and Si–C from 1.89 to 2.72 Å.", "point_group": "C1", "atoms_Å": {"N#1": "0.000 0.000 0.000", "N#2": "-0.484 2.087 -0.348", "C#3": "0.464 1.014 -0.896", "C#4": "-1.092 3.331 -0.808", "Si#5": "0.303 -1.616 0.155", "Si#6": "-1.388 0.909 0.383", "C#7": "-2.833 0.371 -0.571", "C#8": "1.885 -2.216 -0.604", "C#9": "1.961 3.245 -0.646"}, "largest_force_left_eV/Å": 0.008}, "electrons_in_r²SCAN": {"net_spin_μB": 0, "least_gap_within_one_spin_at_the_k_point_eV": 2.13, "energies_of_other_net_spins_above_it_unrelaxed_eV": {"2 μB": 2.3}}, "top_of_the_host's_phonon_bands_in_r²SCAN": "956 cm⁻¹, from the force constants of a perfect cell of 160 sites. Those lack the long-range field of the longest longitudinal optical waves, which may lie higher, or in a gap. Without that field a gap among the optical bands can also close, and a mode in it then isn't listed.", "local_modes": [{"r²SCAN_wavenumber_cm⁻¹": 1339, "degeneracy": 1, "lies": "40% above the host's phonon bands", "motion": "It's shared by N#1 and N#2.", "shares_of_its_kinetic_energy": {"N#1": 0.59, "N#2": 0.19, "C#3": 0.1, "Si#5": 0.05, "C#4": 0.04, "Si#6": 0.02}, "moves_for_a_longest_of_1": {"N#1": "0.10 -0.95 0.29", "N#2": "-0.02 0.52 -0.22", "C#3": "0.18 0.27 -0.31", "C#4": "0.11 -0.21 0.15", "Si#5": "-0.04 0.20 -0.01", "Si#6": "-0.13 -0.02 0.06"}, "changes_of_bonds_with_those_moves": {"N#1–C#3": 1.27, "N#1–Si#5": -1.18, "N#1–Si#6": 0.63, "N#2–C#4": -0.79, "N#2–C#3": 0.33, "N#2–Si#6": 0.56}, "direction_of_N#1's_move": "73° from the c axis", "isotopes_in_r²SCAN": [{"change": "¹⁵N in place of ¹⁴N at N#1 and N#2", "wavenumber_cm⁻¹": 1304, "shift_cm⁻¹": -34.7}, {"change": "¹³C in place of ¹²C at C#3", "wavenumber_cm⁻¹": 1334, "shift_cm⁻¹": -4.6}], "by_method_cm⁻¹": {"r²SCAN": 1339, "HSE06": 1362, "PBEsol": 1312, "RPBE": 1305, "r²SCAN in the larger cell": 1344}, "methods'_range_as_%_of_their_mean": 4.3}, {"r²SCAN_wavenumber_cm⁻¹": 1258, "degeneracy": 1, "lies": "32% above the host's phonon bands", "motion": "It's shared by N#1 and N#2.", "shares_of_its_kinetic_energy": {"N#2": 0.48, "C#3": 0.17, "C#4": 0.16, "N#1": 0.13, "Si#6": 0.04}, "moves_for_a_longest_of_1": {"N#1": "-0.15 -0.41 0.29", "N#2": "-0.14 -0.85 0.51", "C#3": "0.23 0.33 -0.51", "C#4": "-0.22 0.46 -0.35", "Si#5": "-0.01 0.09 -0.01", "Si#6": "0.11 0.16 -0.08"}, "changes_of_bonds_with_those_moves": {"N#1–C#3": 1.14, "N#1–Si#5": -0.49, "N#2–C#4": 1.42, "N#2–C#3": -0.24, "N#2–Si#6": -1.12}, "direction_of_N#2's_move": "59° from the c axis", "isotopes_in_r²SCAN": [{"change": "¹⁵N in place of ¹⁴N at N#1 and N#2", "wavenumber_cm⁻¹": 1233, "shift_cm⁻¹": -25.4}], "by_method_cm⁻¹": {"r²SCAN": 1258, "HSE06": 1290, "PBEsol": 1239, "RPBE": 1228, "r²SCAN in the larger cell": 1269}, "methods'_range_as_%_of_their_mean": 4.9}, {"r²SCAN_wavenumber_cm⁻¹": 1084, "degeneracy": 1, "lies": "13% above the host's phonon bands", "shares_of_its_kinetic_energy": {"C#3": 0.41, "N#1": 0.35, "C#4": 0.07, "N#2": 0.06, "Si#5": 0.04}, "moves_for_a_longest_of_1": {"N#1": "0.61 -0.52 -0.29", "N#2": "0.20 -0.30 -0.06", "C#3": "-0.45 -0.06 0.89", "C#4": "-0.19 0.32 -0.14", "Si#5": "-0.06 0.20 -0.01", "Si#6": "-0.07 0.11 -0.02", "C#7": "-0.06 0.01 0.00", "C#9": "0.05 0.02 0.02"}, "changes_of_bonds_with_those_moves": {"N#1–C#3": -0.75, "N#1–Si#5": -0.8, "N#1–Si#6": 0.95, "N#2–C#4": 0.72, "N#2–C#3": -0.91, "N#2–Si#6": -0.13}, "direction_of_N#1's_move": "70° from the c axis", "isotopes_in_r²SCAN": [{"change": "¹⁵N in place of ¹⁴N at N#1 and N#2", "wavenumber_cm⁻¹": 1068, "shift_cm⁻¹": -15.1}, {"change": "¹³C in place of ¹²C at C#3", "wavenumber_cm⁻¹": 1066, "shift_cm⁻¹": -17.9}], "by_method_cm⁻¹": {"r²SCAN": 1084, "HSE06": 1109, "PBEsol": 1063, "RPBE": 1060, "r²SCAN in the larger cell": 1083}, "methods'_range_as_%_of_their_mean": 4.5}, {"r²SCAN_wavenumber_cm⁻¹": 970, "degeneracy": 1, "lies": "1% above the host's phonon bands, but so near them that the longest longitudinal optical waves, which the cell lacks, may reach it", "shares_of_its_kinetic_energy": {"C#3": 0.24, "C#7": 0.12, "N#2": 0.1, "C#9": 0.09, "Si#6": 0.07, "N#1": 0.05, "C#4": 0.03}, "moves_for_a_longest_of_1": {"N#1": "0.33 -0.10 -0.23", "N#2": "-0.52 0.12 0.31", "C#3": "-0.52 -0.71 -0.47", "C#4": "0.24 -0.27 -0.10", "Si#5": "-0.03 0.12 0.00", "Si#6": "0.22 0.25 0.08", "C#7": "-0.59 -0.05 -0.39", "C#8": "0.08 -0.06 -0.05", "C#9": "0.44 0.42 -0.01"}, "changes_of_bonds_with_those_moves": {"N#1–C#3": -0.56, "N#1–Si#5": -0.27, "N#1–Si#6": 0.34, "N#2–C#4": -0.53, "N#2–C#3": 0.86, "N#2–Si#6": -0.59}, "isotopes_in_r²SCAN": [{"change": "¹⁵N in place of ¹⁴N at N#1 and N#2", "wavenumber_cm⁻¹": 966, "shift_cm⁻¹": -4.0}]}, {"r²SCAN_wavenumber_cm⁻¹": 709, "degeneracy": 1, "lies": "in the gap between the host's phonon bands, from 627 to 740 cm⁻¹", "shares_of_its_kinetic_energy": {"Si#6": 0.17, "C#3": 0.15, "C#8": 0.12, "N#1": 0.1, "Si#5": 0.08, "C#4": 0.05, "N#2": 0.02}, "moves_for_a_longest_of_1": {"N#1": "0.63 0.18 -0.35", "N#2": "0.19 -0.29 -0.01", "C#3": "-0.02 0.93 -0.37", "C#4": "0.17 -0.53 0.06", "Si#5": "-0.01 -0.46 0.14", "Si#6": "-0.52 0.42 0.15", "C#7": "-0.22 -0.06 -0.16", "C#8": "0.36 -0.82 0.03", "C#9": "0.04 0.19 0.03"}, "changes_of_bonds_with_those_moves": {"N#1–C#3": 0.33, "N#1–Si#5": 0.56, "N#1–Si#6": 1.17, "N#2–C#4": -0.22, "N#2–C#3": -0.85}, "isotopes_in_r²SCAN": [{"change": "¹⁵N in place of ¹⁴N at N#1 and N#2", "wavenumber_cm⁻¹": 706, "shift_cm⁻¹": -3.0}]}], "modes_above_the_bands_on_the_defect's_other_atoms": [{"r²SCAN_wavenumber_cm⁻¹": 987, "atom_with_the_largest_share": "C (51%), 2.7 Å from the nearest light atom, with Si at 1.79 Å, Si at 1.82 Å, Si at 1.87 Å and Si at 1.90 Å"}], "light_atoms_in_r²SCAN": [{"atom": "N#1", "neighbours_Å": {"C#3": 1.431, "Si#5": 1.652, "Si#6": 1.703}, "principal_axes": [{"axis": "0.17 -0.96 0.23", "force_constant_eV/Å²": 71.8, "own_wavenumber_cm⁻¹": 1181, "quartiles_cm⁻¹": [1080, 1340, 1340]}, {"axis": "-0.80 0.00 0.60", "force_constant_eV/Å²": 33.3, "own_wavenumber_cm⁻¹": 805, "quartiles_cm⁻¹": [440, 800, 1080]}, {"axis": "0.57 0.29 0.77", "force_constant_eV/Å²": 6.02, "own_wavenumber_cm⁻¹": 342, "quartiles_cm⁻¹": [210, 260, 370]}]}, {"atom": "N#2", "neighbours_Å": {"C#4": 1.459, "C#3": 1.533, "Si#6": 1.655}, "principal_axes": [{"axis": "-0.10 -0.87 0.48", "force_constant_eV/Å²": 62.5, "own_wavenumber_cm⁻¹": 1102, "quartiles_cm⁻¹": [770, 1260, 1260]}, {"axis": "0.82 -0.34 -0.45", "force_constant_eV/Å²": 30.6, "own_wavenumber_cm⁻¹": 771, "quartiles_cm⁻¹": [520, 880, 930]}, {"axis": "0.56 0.35 0.76", "force_constant_eV/Å²": 6.29, "own_wavenumber_cm⁻¹": 349, "quartiles_cm⁻¹": [210, 270, 390]}]}], "bonds_by_method_Å": {"N#1–C#3": {"r²SCAN": 1.431, "HSE06": 1.428, "PBEsol": 1.431, "RPBE": 1.438, "r²SCAN in the larger cell": 1.431}, "N#2–C#4": {"r²SCAN": 1.459, "HSE06": 1.452, "PBEsol": 1.451, "RPBE": 1.462, "r²SCAN in the larger cell": 1.455}}, "host_crystal": {"primitive_cell_Å": ["3.0779 0.0000 0.0000", "-1.5390 2.6655 0.0000", "0.0000 0.0000 10.0772"], "supercell_matrices": {"96 sites": [[4, 2, 0], [-2, 2, 0], [1, 2, 1]]}}, "run_times": ["r²SCAN relaxation, force constants and local modes, in VASP, in the small cell (98 atoms): 4,020 s on 16 vCPUs (Intel Xeon).", "HSE06 relaxation and displacements, in VASP, in the small cell (98 atoms): 1,372 s on 32 vCPUs (AMD EPYC).", "PBEsol relaxation and displacements, in VASP, in the small cell (98 atoms): 343 s on 16 vCPUs (Intel Xeon).", "RPBE relaxation and displacements, in VASP, in the small cell (98 atoms): 320 s on 16 vCPUs (AMD EPYC).", "r²SCAN relaxation and displacements, in VASP, in the main cell (162 atoms): 2,428 s on 16 vCPUs (Intel Xeon).", "r²SCAN single point at another spin, in VASP, in the small cell (98 atoms): 170 s on 16 vCPUs (AMD EPYC)."]}